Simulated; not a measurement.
{"series": "Ordered monolayers: R = pentafluorophenyl; bare monoclinic ZrO₂(-111); 3.38 molecules per nm²", "what_changes": "the head", "about": "These values are gathered from the members' own records, and the series may have further members that aren't given here. A pair of members is compared in the methods that have both. The methods disagree on it if two put it in opposite orders, each by more than any stated margin, and it's otherwise too close to tell if one is within that margin. Signs are counted likewise. A percentage is null where the mean size is within the margin. Agreement between methods doesn't show that they're right.", "quantities": [{"quantity": "the energy of the equation, per molecule, in eV", "methods_and_checks": ["Plane-wave PAW DFT in VASP 6.6.1, at 0 K with no vibrations. rev-vdW-DF2 relaxed the structures, and r²SCAN+rVV10, optB88-vdW and BEEF-vdW are single points on those. These calculations missed our marks against measured monolayers, as their changes of work function are off by 69 to 87%, mostly too negative, and their energies are unchecked. A second, harder search of 55 random layers found a packing over 0.1 eV lower for 3 of them, by up to 0.3 eV (16%). It moved their changes of work function, which depend strongly on the packing, by about 0.14 eV (12%) on average, and by up to 1.6 eV."], "members": [{"member": "R–COOH → RCOO* + H*", "rev-vdW-DF2": -2.63, "r²SCAN+rVV10": -2.96, "optB88-vdW": -2.92, "BEEF-vdW": -2.27}, {"member": "R–PO(OH)₂ → RPO₃H* + H*", "note": "Protons moved as it relaxed. In each cell the molecules have given 4 to the face, where by the equation they give 3. The values are of the relaxed structure.", "rev-vdW-DF2": -3.37, "r²SCAN+rVV10": -3.76, "optB88-vdW": -3.71, "BEEF-vdW": -2.81}, {"member": "R–SH → RS* + H*", "rev-vdW-DF2": -1.53, "r²SCAN+rVV10": -1.86, "optB88-vdW": -1.77, "BEEF-vdW": -1.07}], "agreement": {"margin": 0.1, "all methods": {"on_each_member's_sign": {"agree": 3, "disagree": 0}, "on_each_pair's_order": {"agree": 3, "disagree": 0}}, "r²SCAN+rVV10 against rev-vdW-DF2": {"on_each_member's_sign": {"agree": 3, "disagree": 0}, "on_each_pair's_order": {"agree": 3, "disagree": 0}, "mean_difference": -0.35, "mean_absolute_difference_as_percent_of_the_mean_size": 13.9, "mean_absolute_difference_in_changes_between_members_as_percent_of_their_mean_size": 3.3}, "optB88-vdW against rev-vdW-DF2": {"on_each_member's_sign": {"agree": 3, "disagree": 0}, "on_each_pair's_order": {"agree": 3, "disagree": 0}, "mean_difference": -0.29, "mean_absolute_difference_as_percent_of_the_mean_size": 11.6, "mean_absolute_difference_in_changes_between_members_as_percent_of_their_mean_size": 5.4}, "BEEF-vdW against rev-vdW-DF2": {"on_each_member's_sign": {"agree": 3, "disagree": 0}, "on_each_pair's_order": {"agree": 3, "disagree": 0}, "mean_difference": 0.46, "mean_absolute_difference_as_percent_of_the_mean_size": 18.3, "mean_absolute_difference_in_changes_between_members_as_percent_of_their_mean_size": 10.9}}}, {"quantity": "the change of work function, in eV", "methods_and_checks": ["Plane-wave PAW DFT in VASP 6.6.1, at 0 K with no vibrations. rev-vdW-DF2 relaxed the structures, and r²SCAN+rVV10, optB88-vdW and BEEF-vdW are single points on those. These calculations missed our marks against measured monolayers, as their changes of work function are off by 69 to 87%, mostly too negative, and their energies are unchecked. A second, harder search of 55 random layers found a packing over 0.1 eV lower for 3 of them, by up to 0.3 eV (16%). It moved their changes of work function, which depend strongly on the packing, by about 0.14 eV (12%) on average, and by up to 1.6 eV."], "members": [{"member": "R–COOH → RCOO* + H*", "rev-vdW-DF2": -0.13, "r²SCAN+rVV10": -0.14, "optB88-vdW": -0.11, "BEEF-vdW": 0.0}, {"member": "R–PO(OH)₂ → RPO₃H* + H*", "note": "Protons moved as it relaxed. In each cell the molecules have given 4 to the face, where by the equation they give 3. The values are of the relaxed structure.", "rev-vdW-DF2": 0.35, "r²SCAN+rVV10": 0.39, "optB88-vdW": 0.37, "BEEF-vdW": 0.49}, {"member": "R–SH → RS* + H*", "rev-vdW-DF2": 0.93, "r²SCAN+rVV10": 0.97, "optB88-vdW": 0.96, "BEEF-vdW": 1.06}], "agreement": {"margin": 0.3, "all methods": {"on_each_member's_sign": {"agree": 2, "disagree": 0, "too_close_to_tell": 1}, "on_each_pair's_order": {"agree": 3, "disagree": 0}}, "r²SCAN+rVV10 against rev-vdW-DF2": {"on_each_member's_sign": {"agree": 2, "disagree": 0, "too_close_to_tell": 1}, "on_each_pair's_order": {"agree": 3, "disagree": 0}, "mean_difference": 0.0233, "mean_absolute_difference_as_percent_of_the_mean_size": 6.4, "mean_absolute_difference_in_changes_between_members_as_percent_of_their_mean_size": 4.7}, "optB88-vdW against rev-vdW-DF2": {"on_each_member's_sign": {"agree": 2, "disagree": 0, "too_close_to_tell": 1}, "on_each_pair's_order": {"agree": 3, "disagree": 0}, "mean_difference": 0.0233, "mean_absolute_difference_as_percent_of_the_mean_size": 5.0, "mean_absolute_difference_in_changes_between_members_as_percent_of_their_mean_size": 0.9}, "BEEF-vdW against rev-vdW-DF2": {"on_each_member's_sign": {"agree": 2, "disagree": 0, "too_close_to_tell": 1}, "on_each_pair's_order": {"agree": 3, "disagree": 0}, "mean_difference": 0.133, "mean_absolute_difference_as_percent_of_the_mean_size": 28.4, "mean_absolute_difference_in_changes_between_members_as_percent_of_their_mean_size": 0.9}}}]}